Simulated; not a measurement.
{"formula": "ScTa4S8", "space_group": "P6_3/mmc", "property": "orbital make-up of the electronic states", "method": {"name": "r²SCAN, with Löwdin's projections of the states", "program": "our DFT code", "known_error": "In our tests on 61 crystals, our DFT code and VASP agreed within 0.05 eV on a centre and 1 point on a share nine times in ten, but another choice of orbitals often changes a share by 10 to 60% of itself, and typically moves a centre by 0.1 eV, or by 0.3 for an early metal's d and 0.7 for a metal's p."}, "notes": ["Our DFT code projects the states on free atoms' orbitals, made orthogonal by Löwdin's method, and our own script averages over energy, so counts and shares are approximate.", "A shell's centre is the mean energy of the middle 80% of its filled states, over all its element's atoms, and its marks are the means around their 10% and 90% points. Its count includes its share of the bonds, so a formally empty shell has one too.", "Energies are from the Fermi level, and states are counted down to −17 eV. A shell may have gaps between its marks, so its centre is a mean and needn't be a level. Weight in a distant band can pull a mark far out, and the centre too.", "Densities of states are of both spins, and are converged to about 5%, except beside narrow peaks and in dips. Those at the Fermi level are averaged over about 0.1 eV, so beside a steep edge they take in its tail.", "The rest of the states lies in shells that aren't named, such as most elements' outer s, or in no orbital, as between the atoms. Most metals' empty p shells aren't projected on, so their neighbours' counts and shares take in part of that weight.", "The d shell of Sc is wide enough to take in part of the neighbours' states, so its weight in the filled states and at the Fermi level can be too high.", "These states are calculated without spin–orbit coupling, which would split Ta 5d."], "structure": {"cell": {"a": 6.668, "c": 12.943}, "sites": [["Sc", "2a", 0, 0, 0], ["Ta", "2b", 0, 0, 0.25], ["Ta", "6h", 0.4943, 0.9886, 0.25], ["S", "4f", "1/3", "2/3", 0.1273], ["S", "12k", 0.1681, 0.3362, 0.6297]], "relaxed_in": "r²SCAN", "starting_structure": "a guess, made by putting other elements into another crystal's structure, and relaxing or resizing it with learned potentials"}, "values": {"filled_shells": {"Sc 3d": {"electrons_per_atom": 1.6, "centre_eV": null, "lower_mark_eV": null, "upper_mark_eV": -0.7}, "Ta 5d": {"electrons_per_atom": 4.0, "centre_eV": null, "lower_mark_eV": null, "upper_mark_eV": -0.4}, "S 3p": {"electrons_per_atom": 4.5, "centre_eV": -3.99, "lower_mark_eV": -6.1, "upper_mark_eV": -2.2}}, "states_at_the_fermi_level_per_eV_per_atom": 0.34, "mean_states_per_eV_per_atom_in_ranges_from_the_fermi_level": {"−1.5 to 0 eV": 0.36, "−0.3 to 0 eV": 0.33, "0 to 0.3 eV": 0.21, "0 to 1.5 eV": 0.22}, "shares_at_the_fermi_level_percent": {"Ta 5d": 72, "S 3p": 16, "Sc 3d": 5, "the rest": 7}, "states_at_the_fermi_level_per_eV_per_atom_of_its_element": {"Sc 3d": 0.21, "Ta 5d": 0.8, "S 3p": 0.091}}, "ground_state": {"method": "r²SCAN", "program": "our DFT code", "energy_above_hull_meV_per_atom": 0, "magnetic_order": "none"}, "notes_on_the_results": {"notes": ["Part of Sc 3d lies far down, among the s bands, which pull its lower mark down to −10.4 eV, and can pull its centre too, which comes out at −3.92 eV, so neither is given as a value.", "Part of Ta 5d lies far down, among the s bands, which pull its lower mark down to −9.6 eV, and can pull its centre too, which comes out at −3.25 eV, so neither is given as a value.", "Within 1.5 eV of the Fermi level the density of states, per eV and atom and averaged over about 0.1 eV, is highest (0.99) at +1.45 eV. Unaveraged, it is under 0.002, as in a gap or a very light band, from about −1.62 to −1.22 eV."]}, "run_times": {"this_property": ["Our DFT code, r²SCAN single point with density of states (26 atoms, 108 k-points, 720-point k-mesh for the density of states): 30 s on 16 vCPUs (AMD EPYC)."]}}